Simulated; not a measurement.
{"series": "added HX (3.8 per nm², or 1 for each (1×1) cell of the unreconstructed face), on aminated monoclinic HfO₂(001), with 3.8 bridging NH₂ and 3.8 bridging OH per nm²", "what_changes": "the halogen X", "about": "These values are gathered from the members' own records, and the series may have further members that aren't given here. A pair of members is compared in the methods that have both. The methods disagree on it if two put it in opposite orders, each by more than any stated margin, and it's otherwise too close to tell if one is within that margin. Signs are counted likewise. A percentage is null where the mean size is within the margin. Agreement between methods doesn't show that they're right.", "quantities": [{"quantity": "the mean energy of HX(g) → HX(surface, split or whole), in eV", "methods_and_checks": ["r²SCAN+rVV10, on the lowest structures that a search on learned potentials and DFT's relaxations found. A mean or a change counts from the starting surface. RPBE, rev-vdW-DF2 and HSE06 are single points on the r²SCAN+rVV10 structures and lattice, and of those only rev-vdW-DF2 has dispersion. The cell keeps the untreated lattice, so a modified layer can be strained. Energies have no zero-point, thermal or spin–orbit terms, and none is a barrier. These values haven't been checked against measurements. "], "members": [{"member": "F", "note": "Back bonds broken in the cell: 4 (4 of them to the starting surface's bridging OH, NHₓ or F). Added atoms that lie beneath a neighbour, other than H on N, O or a halogen: 0. Still whole: 0 of the 4 HF. Formed, and still on the surface: 4 NH₃ (4 bonded to an atom of the surface). Its own record lists a doubt.", "r²SCAN+rVV10": -2.33, "RPBE": -1.73, "rev-vdW-DF2": -2.12, "HSE06": -2.01}, {"member": "Cl", "note": "Back bonds broken in the cell: 4 (4 of them to the starting surface's bridging OH, NHₓ or F). Added atoms that lie beneath a neighbour, other than H on N, O or a halogen: 0. Still whole: 0 of the 4 HCl. Formed, and still on the surface: 4 NH₃ (4 bonded to an atom of the surface). Its own record lists a doubt.", "r²SCAN+rVV10": -1.88, "RPBE": -1.05, "rev-vdW-DF2": -1.68, "HSE06": -1.52}], "agreement": {"margin": 0.03, "all methods": {"on_each_member's_sign": {"agree": 2, "disagree": 0}, "on_each_pair's_order": {"agree": 1, "disagree": 0}}, "RPBE against r²SCAN+rVV10": {"on_each_member's_sign": {"agree": 2, "disagree": 0}, "on_each_pair's_order": {"agree": 1, "disagree": 0}, "mean_difference": 0.715, "mean_absolute_difference_as_percent_of_the_mean_size": 34.0, "mean_absolute_difference_in_changes_between_members_as_percent_of_their_mean_size": 51.1}, "rev-vdW-DF2 against r²SCAN+rVV10": {"on_each_member's_sign": {"agree": 2, "disagree": 0}, "on_each_pair's_order": {"agree": 1, "disagree": 0}, "mean_difference": 0.205, "mean_absolute_difference_as_percent_of_the_mean_size": 9.7, "mean_absolute_difference_in_changes_between_members_as_percent_of_their_mean_size": 2.2}, "HSE06 against r²SCAN+rVV10": {"on_each_member's_sign": {"agree": 2, "disagree": 0}, "on_each_pair's_order": {"agree": 1, "disagree": 0}, "mean_difference": 0.34, "mean_absolute_difference_as_percent_of_the_mean_size": 16.2, "mean_absolute_difference_in_changes_between_members_as_percent_of_their_mean_size": 8.9}}}, {"quantity": "the rise of the vacuum level over the slab's inside, in eV", "methods_and_checks": ["r²SCAN+rVV10, on the lowest structures that a search on learned potentials and DFT's relaxations found. A mean or a change counts from the starting surface. RPBE, rev-vdW-DF2 and HSE06 are single points on the r²SCAN+rVV10 structures and lattice, and of those only rev-vdW-DF2 has dispersion. The cell keeps the untreated lattice, so a modified layer can be strained. Energies have no zero-point, thermal or spin–orbit terms, and none is a barrier. These values haven't been checked against measurements. A rebuilt layer's shift of levels depends on the structure that its search ended in, which all the methods share. In 76 such layers a second search moved it by a mean 22% (0.24 eV) in r²SCAN+rVV10, and by up to 2 eV, with a change of sign. It moved 78 plain overlayers' shifts by a mean 4%, and seven of those by 0.05 to 0.5 eV."], "members": [{"member": "F", "note": "Its own record lists a doubt.", "RPBE": -1.03, "rev-vdW-DF2": -1.05, "HSE06": -1.07}, {"member": "Cl", "note": "Its own record lists a doubt.", "r²SCAN+rVV10": -0.04, "RPBE": -0.02, "rev-vdW-DF2": -0.05, "HSE06": -0.04}]}, {"quantity": "the energy to take off H₂O(g), in eV", "methods_and_checks": ["r²SCAN+rVV10. Each value is one local removal from the lowest structure that a search found, with ligands from within 5 Å. What stays behind was only relaxed, so a value is an upper bound, and can jump by several eV between members with the atom that was within reach and how well its hole heals. All the methods share those structures, so their agreement doesn't make such a jump a trend in etching. None has been checked against a measurement. RPBE, rev-vdW-DF2 and HSE06 are single points on the r²SCAN+rVV10 structures and lattice, and of those only rev-vdW-DF2 has dispersion. The cell keeps the untreated lattice, so a modified layer can be strained. Energies have no zero-point, thermal or spin–orbit terms, and none is a barrier."], "members": [{"member": "F", "note": "Bonds cut: 1 N–H and 2 Hf–O. It had 1 of its 2 ligands, and took 1 from other atoms. Its own record lists a doubt.", "RPBE": 1.27, "rev-vdW-DF2": 1.87, "HSE06": 1.65}, {"member": "Cl", "note": "Bonds cut: 2 Hf–O and 1 N–H. It had 1 of its 2 ligands, and took 1 from other atoms. Its own record lists a doubt.", "RPBE": 1.43, "rev-vdW-DF2": 2.1, "HSE06": 1.89}]}]}